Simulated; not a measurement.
{"formula": "Sc6Mg2CS", "space_group": "Fm-3m", "property": "Bader charges", "method": {"name": "r²SCAN, with Bader's analysis of the density", "program": "our DFT code", "known_error": "In our tests on over 100 crystals, our DFT code's and VASP's mean charges of an element differed by 0.01 e in the median, and by about 0.3 e at most, in perchlorates, where our DFT code's match a calculation with all the electrons."}, "notes": ["A Bader charge is not an oxidation state: in a salt it's usually smaller, and in an alloy it also counts how the atoms share the space.", "Our own script averages the atoms' charges, and gives any maximum of the density on a bond between two like atoms of a non-metal or metalloid to those atoms.", "Electrons between the atoms, as in an electride, count as an atom's unless the density has a maximum there."], "caution": "The crystal's structure or ground state is in some doubt; see the notes after the results.", "values": {"mean_charges_e": {"Sc": 1.17, "Mg": -1.11, "C": -2.82, "S": -1.99}, "mean_basin_volumes_Å3": {"Sc": 16.3, "Mg": 33.9, "C": 21.8, "S": 26.7}}, "structure": {"cell": {"a": 9.498}, "sites": [["Sc", "24e", 0.236, 0, 0], ["Mg", "8c", 0.25, 0.25, 0.25], ["C", "4a", 0, 0, 0], ["S", "4b", 0.5, 0.5, 0.5]], "relaxed_in": "r²SCAN", "starting_structure": "a guess, made by putting other elements into another crystal's structure, and relaxing or resizing it with learned potentials"}, "ground_state": {"method": "r²SCAN", "program": "our DFT code", "energy_above_hull_meV_per_atom": 2, "magnetic_order": "ferromagnetic", "kind_of_order_is_decided_in_this_method": false}, "notes_on_the_results": {"notes": ["The remaining notes are on the crystal's structure and ground state.", "The magnetic order is undecided, since a rougher run with opposed spins, which are slight within the atomic spheres, ended near or below parallel spins and wasn't followed up. DFT often gives a metal weak moments that the real one lacks, so this one's may not be real."]}, "run_times": {"this_property": ["Our DFT code, r²SCAN single point with Bader charges (10 atoms, 432 k-points, spin-polarised): 35 s on 4 vCPUs (AMD EPYC)."]}}